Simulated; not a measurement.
{"formula": "SrIr3P2", "space_group": "C2/m", "property": "Bader charges", "method": {"name": "r²SCAN, with Bader's analysis of the density", "program": "our DFT code", "known_error": "In our tests on over 100 crystals, our DFT code's and VASP's mean charges of an element differed by 0.01 e in the median, and by about 0.3 e at most, in perchlorates, where our DFT code's match a calculation with all the electrons."}, "notes": ["Sites are numbered by element in the order of the structure's list, and are given only where an element's atoms differ by 0.05 e or more.", "A Bader charge is not an oxidation state: in a salt it's usually smaller, and in an alloy it also counts how the atoms share the space.", "Our own script averages the atoms' charges, and gives any maximum of the density on a bond between two like atoms of a non-metal or metalloid to those atoms.", "Electrons between the atoms, as in an electride, count as an atom's unless the density has a maximum there.", "The values leave out spin–orbit coupling."], "structure": {"cell": {"a": 15.961, "b": 3.925, "c": 9.831, "beta": 107.82}, "sites": [["Sr", "2a", 0, 0, 0], ["Sr", "4i", 0.1538, 0, 0.6922], ["Ir", "2d", 0, 0.5, 0.5], ["Ir", "4i", 0.0429, 0, 0.3231], ["Ir", "4i", 0.2245, 0, 0.3999], ["Ir", "4i", 0.3222, 0, 0.0453], ["Ir", "4i", 0.3643, 0, 0.7872], ["P", "4i", 0.2012, 0, 0.1365], ["P", "4i", 0.364, 0, 0.5521], ["P", "4i", 0.4615, 0, 0.2243]], "relaxed_in": "r²SCAN", "starting_structure": "a guess, made by putting other elements into a known structure and scaling its cell"}, "values": {"mean_charges_e": {"Sr": 1.37, "Ir": -0.35, "P": -0.15}, "charges_of_unlike_sites_e": {"Ir1": -0.31, "Ir2": -0.33, "Ir3": -0.29, "Ir4": -0.41, "Ir5": -0.41, "P1": -0.17, "P2": -0.02, "P3": -0.27}, "mean_basin_volumes_Å3": {"Sr": 15.3, "Ir": 18.1, "P": 14.1}}, "ground_state": {"method": "r²SCAN", "program": "our DFT code", "energy_above_hull_meV_per_atom": 138, "magnetic_order": "none"}, "run_times": {"this_property": ["Our DFT code, r²SCAN single point with Bader charges (18 atoms, 375 k-points): 19 s on 16 vCPUs (AMD EPYC)."]}}